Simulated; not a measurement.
{"series": "Adsorption of the compounds MH3 on Ir(111), with a quarter layer of O in fcc hollows (2×2)", "what_changes": "the central atom M", "about": "These values are gathered from the members' own records, and the series may have further members that aren't given here. A pair of members is compared in the methods that have both. The methods disagree on it if two put it in opposite orders, each by more than any stated margin, and it's otherwise too close to tell if one is within that margin. Signs are counted likewise. A percentage is null where the mean size is within the margin. Agreement between methods doesn't show that they're right.", "quantities": [{"quantity": "adsorption energy, in eV", "methods_and_checks": ["Plane-wave PAW DFT, with one adsorbate in a periodic slab's cell. A learned potential proposed the poses, r²SCAN+rVV10 relaxed the best, and the other functionals took its lowest structure, which they relaxed again on metals and left as it was elsewhere, so another form may be lower in them. Each value is for the lowest structure found in which the adsorbate stays whole, counted from the clean slab and the free adsorbate, and is negative for binding. A member that reacted in every start, or in effect in its lowest structure, is missing. Reactions weren't searched for and no barrier was calculated, so a member with no remark on a lower product may be only metastable too. Members can also differ in their cell, as each one's coverage shows, and unlike surfaces in their slab's thickness and in how fully they're ended."], "members": [{"member": "BH3", "note": "1.0 per nm²; B bonded to the surface's Ir at 2.06 Å; counted from the monomer, though its vapour can be largely dimers; the search also met a lower product of a reaction, at -4.79 eV in r²SCAN+rVV10; its class is unchecked against measurements", "r²SCAN+rVV10": -1.9, "rev-vdW-DF2": -1.61, "vdW-DF2": -0.54, "RPBE": -1.13}, {"member": "PH3", "note": "1.0 per nm²; P bonded to the surface's Ir at 2.24 Å; the search also met a lower product of a reaction, at -3.59 eV in r²SCAN+rVV10; its class is unchecked against measurements", "r²SCAN+rVV10": -2.32, "rev-vdW-DF2": -2.05, "vdW-DF2": -1.48, "RPBE": -1.37}, {"member": "AsH3", "note": "1.0 per nm²; As bonded to the surface's Ir at 2.38 Å; its class is unchecked against measurements", "r²SCAN+rVV10": -1.83, "rev-vdW-DF2": -1.56, "vdW-DF2": -0.99, "RPBE": -0.89}], "agreement": {"margin": 0.05, "all methods": {"on_each_member's_sign": {"agree": 3, "disagree": 0}, "on_each_pair's_order": {"agree": 2, "disagree": 1}}, "rev-vdW-DF2 against r²SCAN+rVV10": {"on_each_member's_sign": {"agree": 3, "disagree": 0}, "on_each_pair's_order": {"agree": 2, "disagree": 0, "too_close_to_tell": 1}, "mean_difference": 0.277, "mean_absolute_difference_as_percent_of_the_mean_size": 13.7, "mean_absolute_difference_in_changes_between_members_as_percent_of_their_mean_size": 4.1}, "vdW-DF2 against r²SCAN+rVV10": {"on_each_member's_sign": {"agree": 3, "disagree": 0}, "on_each_pair's_order": {"agree": 2, "disagree": 1}, "mean_difference": 1.01, "mean_absolute_difference_as_percent_of_the_mean_size": 50.2, "mean_absolute_difference_in_changes_between_members_as_percent_of_their_mean_size": 106.1}, "RPBE against r²SCAN+rVV10": {"on_each_member's_sign": {"agree": 3, "disagree": 0}, "on_each_pair's_order": {"agree": 3, "disagree": 0}, "mean_difference": 0.887, "mean_absolute_difference_as_percent_of_the_mean_size": 44.0, "mean_absolute_difference_in_changes_between_members_as_percent_of_their_mean_size": 36.7}}}]}